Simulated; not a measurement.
{"formula": "K3LuIr2O9", "space_group": "P6_3/mmc", "property": "orbital make-up of the electronic states", "method": {"name": "r²SCAN, with Löwdin's projections of the states", "program": "our DFT code", "known_error": "In our tests on 61 crystals, our DFT code and VASP agreed within 0.05 eV on a centre and 1 point on a share nine times in ten, but another choice of orbitals often changes a share by 10 to 60% of itself, and typically moves a centre by 0.1 eV, or by 0.3 for an early metal's d and 0.7 for a metal's p."}, "notes": ["Our DFT code projects the states on free atoms' orbitals, made orthogonal by Löwdin's method, and our own script averages over energy, so counts and shares are approximate.", "A shell's centre is the mean energy of the middle 80% of its filled states, over all its element's atoms, and its marks are the means around their 10% and 90% points. Its count includes its share of the bonds, so a formally empty shell has one too.", "What a shell has below the lowest energy that is counted, as in the 2s bands of N, O and F, is left out, so its count can be short.", "Energies are from the valence-band top, and states are counted down to −12 eV, or −17 for K 3p. A shell may have gaps between its marks, so its centre is a mean and needn't be a level. Weight in a distant band can pull a mark far out, and the centre too.", "The shares of the highest filled and the lowest empty state are means over any states that are degenerate with them. Those within 0.3 eV can differ, since a flatter band nearby can outweigh that state.", "The rest of the states lies in shells that aren't named, such as most elements' outer s, or in no orbital, as between the atoms. Most metals' empty p shells aren't projected on, so their neighbours' counts and shares take in part of that weight.", "The d shell of Lu is wide enough to take in part of the neighbours' states, so its weight in the filled states can be too high.", "r²SCAN puts Lu's filled 4f levels too high, so their centre is too shallow.", "These states are calculated without spin–orbit coupling, which would split Ir 5d and Lu 4f.", "The remaining notes are on the crystal's structure and ground state.", "With spin–orbit coupling a gap in r²SCAN is usually too narrow, so it needn't be nearer the real one than the gap without.", "The magnetic orders were compared without spin–orbit coupling, which is strong on Ir, and can change which is lowest.", "r²SCAN can choose the wrong magnetic order, or give one to a crystal that really has none."], "caution": "The crystal's structure or ground state is in some doubt; see the notes after the results.", "values": {"filled_shells": {"K 3p": {"electrons_per_atom": 6.0, "centre_eV": -12.26, "lower_mark_eV": -12.3, "upper_mark_eV": -12.1}, "Lu 5d": {"electrons_per_atom": 1.3, "centre_eV": -3.39, "lower_mark_eV": -6.5, "upper_mark_eV": -0.8}, "Lu 4f": {"electrons_per_atom": 14.0, "centre_eV": -2.51, "lower_mark_eV": -2.9, "upper_mark_eV": -2.0}, "Ir 5d": {"electrons_per_atom": 6.1, "centre_eV": -5.0, "lower_mark_eV": -7.0, "upper_mark_eV": -0.4}, "O 2p": {"electrons_per_atom": 4.9, "centre_eV": -3.06, "lower_mark_eV": -6.3, "upper_mark_eV": -0.9}}, "shares_within_0.3_eV_of_the_valence_band_top_percent": {"O 2p": 59, "Ir 5d": 37, "Lu 5d": 1, "Lu 4f": 1, "the rest": 3}, "shares_within_0.3_eV_of_the_conduction_band_bottom_percent": {"O 2p": 47, "Ir 5d": 46, "Lu 5d": 3, "Lu 4f": 1, "the rest": 3}, "shares_of_the_highest_filled_state_percent": {"O 2p": 64, "Ir 5d": 34, "the rest": 2}, "shares_of_the_lowest_empty_state_percent": {"Ir 5d": 49, "O 2p": 43, "Lu 5d": 5, "Lu 4f": 1, "the rest": 3}}, "structure": {"cell": {"a": 5.869, "c": 14.357}, "sites": [["K", "2b", 0, 0, 0.25], ["K", "4f", "1/3", "2/3", 0.104], ["Lu", "2a", 0, 0, 0], ["Ir", "4f", "1/3", "2/3", 0.6531], ["O", "6h", 0.5265, 0.053, 0.25], ["O", "12k", 0.1765, 0.353, 0.5848]], "relaxed_in": "r²SCAN", "starting_structure": "a guess, made by putting other elements into another crystal's structure, and relaxing or resizing it with learned potentials"}, "ground_state": {"method": "r²SCAN", "program": "our DFT code", "energy_above_hull_meV_per_atom": 0, "magnetic_order": "antiferromagnetic", "kind_of_order_is_decided_in_this_method": false}, "notes_on_the_results": {"notes": ["The highest energy at which K 3p holds most of the states is −12.08 eV, and the next band begins 4.90 eV above that.", "The remaining notes are on the crystal's structure and ground state.", "The magnetic order is undecided, since the states that were compared may fill their orbitals differently.", "The ground state's band edges weren't searched for again with spin–orbit coupling, so its gap with that may be too wide.", "Without a U, the gap in r²SCAN of a compound with moments on an open d shell can be several times too narrow."]}, "run_times": {"this_property": ["Our DFT code, r²SCAN single point with density of states (30 atoms, 108 k-points, 484-point k-mesh for the density of states, spin-polarised): 6.5 min on 16 vCPUs (Intel Xeon)."]}}